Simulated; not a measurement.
{"material": "R-3c AlF₃(10-14) on I4/mmm Na₄OI₂(001)", "family": "junctions of semiconductors and insulators", "design": {"substrate": "Na4OI2", "film": "AlF3", "fit": 1}, "method": "One abrupt interface between two stoichiometric slabs in vacuum, at 0 K, with the film strained to the substrate. Indices are on the axes of each space group's standard setting. Each crystal was relaxed beforehand in r²SCAN+rVV10 in VASP. The learned potential PET-MAD ranked its faces and endings, and with D3 chose the arrangement, and but for magnetic metals and some other magnets set the film's thinning and inner displacements and each slab's far face, which DFT holds as they are. r²SCAN+rVV10 in our DFT code (PAW, 480 eV, dipole correction) relaxed up to 6 Å on each side of the interface, and the same atoms of each slab alone, for up to three pairs of endings. The values are those of the pair with the highest work of separation less the cost of its two cuts, which is the potential's less what the bare slabs gain in DFT. Band edges are those of the unstrained bulk crystals in HSE06, plus any spin–orbit shift from r²SCAN in VASP, lined up by the atoms' potentials in each slab's middle, and followed to the interface along any field there.", "check_against_measurements": {"summary": "The valence offsets were compared with published measurements on 103 pairs, whatever face was measured, and the conduction offsets on 40, many of them derived from measured gaps. They were 0.91 and 0.93 eV off (root mean square). Half of the valence offsets were within 0.38 eV, but 19 missed by over 1 eV, and the worst by 3.9 eV. Sorted afterwards, those with a face that is said to be made neutral by a partly filled plane, or with a warning of a field, did no better than predicting no change, and those with a gap of over 6 eV were about 1.2 eV off. The work and the dipole are unchecked. About a fifth of the library was added after this comparison: most of its magnets, ordered alloys and semimetals, every crystal of over 24 atoms, and those with Pr, Nd or a noble gas.", "properties": {"valence offset": {"bar": "missed, with a mean error in a change of 0.92 eV, against a bar of 0.35 and 1.76 for predicting no change", "least_change_taken_as_resolved": "0.95 eV"}, "conduction offset": {"bar": "missed, with a mean error in a change of 0.70 eV, against a bar of 0.35 and 1.42 for predicting no change", "least_change_taken_as_resolved": "0.95 eV"}}}, "known_limit": "Our DFT code often warns that a k-mesh, which is shifted off Γ, lacks the crystal's symmetry. For 107 bulk crystals with that warning, the HSE06 gaps were within 0.1 eV of VASP's. Its effect on the slabs is untested.", "warnings": ["Nothing tests how far the two crystals would react in time, or whether this interface could be grown. Other faces, endings or oxygen contents can give very different values."], "caution": "Some of these results are doubtful; see the notes after them.", "substrate": {"formula": "Na4OI2", "space_group": "I4/mmm", "lattice_lengths_A": [4.601, 4.601, 15.753], "face": "(001)", "cells_in_the_ending": 1, "outer_planes_before_relaxing": "NaI, Na₂O at 2.4 Å", "on_the_relaxed_bare_face": "each element's outermost atom lies at a depth of 0.0 Å for I, 0.2 Å for Na and 2.4 Å for O", "hse06_gap_eV": 3.72, "r2scan_rvv10_gap_without_spin_orbit_coupling_eV": 3.06, "spin_orbit_coupling_included": true, "bare_ionisation_energy_eV": 5.36, "bare_electron_affinity_eV": 1.63}, "film": {"formula": "AlF3", "space_group": "R-3c", "lattice_lengths_A": [4.795, 4.795, 12.48], "face": "(10-14)", "cells_in_the_ending": 1, "outer_planes_before_relaxing": "F₂, Al₂F₂ at 1.0 Å, F₂ at 2.0 Å, F₂ at 2.5 Å", "on_the_relaxed_bare_face": "each element's outermost atom lies at a depth of 0.0 Å for F and 1.3 Å for Al", "note": "The lattice lengths are the unstrained crystal's, and the bare levels the strained film's.", "hse06_gap_eV": 10.75, "r2scan_rvv10_gap_without_spin_orbit_coupling_eV": 9.22, "spin_orbit_coupling_included": false, "bare_ionisation_energy_eV": 13.65, "bare_electron_affinity_eV": 2.91}, "fit": "2 cells of AlF₃(10-14) on 3 of Na₄OI₂(001), with [1-210] along [010], in 63.5 Å² and 191 atoms; the film is strained by −0.3% and −4.0% in the plane and +1.3% along its normal", "values": {"valence_offset_eV": -7.18, "conduction_offset_eV": -0.16, "work_of_separation_J_per_m2": 0.35, "shortest_distance_across_A": 2.19, "interface_dipole_eV": 1.11, "alignment": "staggered (type II), with the lower conduction edge in AlF₃ and the higher valence edge in Na₄OI₂"}, "standard_errors": {"valence_offset_eV": 0.09, "conduction_offset_eV": 0.09, "interface_dipole_eV": 0.05}, "definitions": {"valence_offset_eV": "The film's valence edge less the substrate's.", "conduction_offset_eV": "The film's conduction edge less the substrate's.", "work_of_separation_J_per_m2": "The energy to part the interface into two relaxed slabs, with the film still strained.", "shortest_distance_across_A": "The shortest distance between an atom of the substrate and one of the film.", "interface_dipole_eV": "How far joining raises the film's levels against the substrate's, from where a common vacuum level puts them.", "standard_errors": "Rough allowances for tied endings, a field in a slab, charge in r²SCAN's bands or a semimetal's gap on the k-mesh. They aren't statistical, and leave out the method's own error."}, "search": ["the learned potential PET-MAD, with D3's dispersion, relaxed 30 placings of 3 pairs of endings, and has a work of separation of 0.53 J/m² for this one", "Na₄OI₂ ends, before relaxing and in one cell of its face, in NaI, Na₂O at 2.4 Å", "AlF₃ ends, before relaxing and in one cell of its face, in F₂, Al₂F₂ at 1.0 Å, F₂ at 2.0 Å, F₂ at 2.5 Å"], "other_endings": ["in the same DFT with AlF₃ ending in F₂, Al₂F₂ at 1.5 Å, F₂ at 2.5 Å, F₂ at 3.0 Å, which ranks 0.02 J/m² behind: valence offset −7.36 eV, conduction offset −0.33 eV, dipole +1.01 eV and work of separation 0.35 J/m², with a bare ionisation energy of 13.72 eV for AlF₃ and F–Na nearest across (its joined cell's furthest atom, of F, moved 2.45 Å; less sure, for a rearranged joined cell and a rearranged bare slab)", "in the same DFT with AlF₃ ending in F, F at 0.5 Å, Al₂F₂ at 1.5 Å, F₂ at 2.5 Å (the cut goes through a plane of F₂, and leaves it partly filled, with F), which ranks 0.02 J/m² behind: valence offset −7.19 eV, conduction offset −0.17 eV, dipole +1.16 eV and work of separation 0.35 J/m², with a bare ionisation energy of 13.71 eV for AlF₃ and F–Na nearest across (its joined cell's furthest atom, of I, moved 0.66 Å; less sure, for a rearranged bare slab)", "another pair of endings ties with the first, in this ranking or in the potential's alone, so its values could have come first"], "bonding": "shortest distance across 2.19 Å (F–Na, the film's atom first); contacts within 1.17 times their covalent radii and 0.7 Å of both atoms' shortest: F–Na 4.7 per nm² at 2.19–2.33 Å, Al–I 1.6 per nm² at 2.95 Å", "structure": {"cell_A": [[4.601, 0.0, 0.0], [0.0, 13.804, 0.0], [0.0, 0.0, 57.6]], "symbols": "I Na Na Na O Na I I Na Na Na O Na I I Na Na Na O Na I I Na Na Na O Na I I Na Na Na O Na I I Na Na Na O Na I I Na Na Na O Na I I Na Na Na O Na I I Na Na Na O Na I F F Al Al F F F F F F Al Al F F F F F F Al Al F F F F F F Al Al F F F F F F Al Al F F F F F F Al Al F F F F F F Al Al F F F F F F Al Al F F F F F F Al Al F F F F F F Al Al F F F F F F Al Al F F F F F F Al Al F F F F F F Al Al F F F F F F Al Al F F F F F F Al Al F F F F F F Al Al F F F F", "substrate_atoms": 63, "positions_from_the_learned_potential_A": [[2.3, 2.3, 7.29], [0.0, 13.8, 7.49], [2.31, 0.0, 9.72], [4.6, 2.3, 9.72], [0.0, 0.0, 9.73], [0.0, 0.0, 11.97], [2.3, 2.3, 12.12], [0.0, 0.0, 15.19], [2.3, 2.3, 15.34], [0.0, 2.3, 17.59], [2.3, 0.0, 17.59], [2.3, 2.3, 17.59], [2.3, 2.3, 19.85], [0.0, 0.0, 20.0], [2.3, 2.3, 23.06], [0.0, 0.0, 23.21], [2.33, 13.79, 25.47], [0.02, 2.3, 25.45], [0.03, 13.8, 25.41], [4.59, 4.53, 27.68], [2.36, 2.27, 27.67], [2.3, 6.9, 7.29], [0.0, 4.6, 7.49], [2.31, 4.61, 9.72], [4.6, 6.9, 9.72], [0.0, 4.6, 9.73], [0.0, 4.6, 11.97], [2.3, 6.9, 12.12], [0.0, 4.6, 15.19], [2.3, 6.9, 15.34], [0.0, 6.9, 17.59], [2.3, 4.6, 17.59], [2.3, 6.9, 17.59], [2.3, 6.9, 19.85], [0.0, 4.6, 20.0], [2.3, 6.9, 23.06], [0.0, 4.6, 23.21], [2.3, 4.6, 25.48], [4.6, 6.91, 25.54], [4.6, 4.62, 25.42], [4.55, 9.18, 27.91], [2.21, 6.81, 27.96], [2.3, 11.5, 7.29], [0.0, 9.2, 7.49], [2.31, 9.21, 9.72], [4.6, 11.5, 9.72], [0.0, 9.21, 9.73], [0.0, 9.2, 11.97], [2.3, 11.5, 12.12], [0.0, 9.2, 15.19], [2.3, 11.5, 15.34], [0.0, 11.5, 17.59], [2.3, 9.2, 17.59], [2.3, 11.5, 17.59], [2.3, 11.5, 19.85], [0.0, 9.2, 20.0], [2.3, 11.5, 23.06], [0.0, 9.2, 23.21], [2.3, 9.21, 25.59], [0.02, 11.5, 25.55], [4.59, 9.19, 25.51], [0.03, 0.05, 27.69], [2.37, 11.61, 27.8], [4.05, 2.37, 50.3], [2.17, 5.84, 50.31], [3.03, 6.11, 48.93], [3.18, 2.66, 48.93], [3.64, 4.41, 48.89], [2.57, 0.96, 48.88], [1.67, 3.13, 48.06], [4.53, 6.58, 48.06], [2.2, 5.81, 47.39], [4.01, 2.36, 47.39], [0.83, 2.87, 46.46], [0.78, 6.32, 46.46], [1.35, 1.13, 46.45], [0.25, 4.58, 46.45], [3.95, 6.8, 45.5], [2.25, 3.36, 45.5], [4.55, 2.59, 44.91], [1.66, 6.04, 44.9], [3.11, 6.51, 43.94], [3.1, 3.06, 43.94], [3.64, 4.79, 43.94], [2.57, 1.34, 43.94], [1.69, 3.51, 42.94], [4.52, 6.96, 42.95], [2.22, 6.2, 42.41], [4.0, 2.75, 42.41], [0.8, 3.2, 41.41], [0.8, 6.65, 41.41], [1.34, 1.48, 41.41], [0.27, 4.93, 41.42], [3.99, 7.11, 40.42], [2.22, 3.66, 40.43], [4.52, 2.89, 39.88], [1.7, 6.34, 39.89], [3.11, 6.8, 38.89], [3.1, 3.35, 38.89], [3.64, 5.07, 38.89], [2.57, 1.62, 38.89], [1.69, 3.8, 37.89], [4.52, 7.25, 37.9], [2.22, 6.49, 37.36], [4.0, 3.03, 37.36], [0.8, 3.49, 36.36], [0.8, 6.94, 36.36], [1.34, 1.76, 36.36], [0.27, 5.21, 36.37], [3.98, 0.51, 35.36], [2.23, 3.99, 35.37], [4.55, 3.2, 34.78], [1.67, 6.64, 34.77], [3.11, 7.14, 33.86], [3.09, 3.68, 33.87], [3.65, 5.4, 33.78], [2.54, 1.95, 33.83], [1.68, 4.16, 32.82], [4.54, 0.73, 32.85], [2.34, 6.9, 32.22], [3.9, 3.38, 32.27], [0.71, 3.84, 31.36], [0.84, 7.4, 31.4], [1.42, 2.17, 31.35], [0.48, 5.63, 31.3], [0.04, 0.64, 29.91], [0.28, 3.78, 29.75], [4.05, 9.27, 50.3], [2.17, 12.74, 50.31], [3.03, 13.01, 48.93], [3.18, 9.56, 48.93], [3.64, 11.31, 48.89], [2.57, 7.86, 48.88], [1.67, 10.03, 48.06], [4.53, 13.48, 48.06], [2.2, 12.71, 47.39], [4.01, 9.26, 47.39], [0.83, 9.77, 46.46], [0.78, 13.22, 46.46], [1.35, 8.04, 46.45], [0.25, 11.49, 46.45], [3.95, 13.7, 45.5], [2.25, 10.26, 45.5], [4.55, 9.49, 44.91], [1.66, 12.95, 44.9], [3.11, 13.41, 43.94], [3.1, 9.96, 43.94], [3.64, 11.69, 43.94], [2.57, 8.24, 43.94], [1.69, 10.42, 42.94], [4.52, 0.06, 42.95], [2.22, 13.1, 42.41], [4.0, 9.65, 42.41], [0.8, 10.11, 41.41], [0.8, 13.56, 41.41], [1.34, 8.38, 41.41], [0.27, 11.83, 41.42], [3.99, 0.2, 40.42], [2.22, 10.56, 40.43], [4.52, 9.8, 39.88], [1.7, 13.24, 39.89], [3.11, 13.7, 38.89], [3.1, 10.25, 38.89], [3.64, 11.97, 38.89], [2.57, 8.52, 38.89], [1.69, 10.7, 37.89], [4.52, 0.35, 37.9], [2.22, 13.39, 37.36], [4.0, 9.93, 37.36], [0.8, 10.39, 36.36], [0.8, 0.04, 36.36], [1.34, 8.67, 36.36], [0.27, 12.11, 36.37], [3.97, 7.41, 35.38], [2.22, 10.9, 35.37], [4.54, 10.11, 34.79], [1.66, 13.55, 34.77], [3.1, 0.23, 33.85], [3.09, 10.58, 33.87], [3.64, 12.31, 33.78], [2.55, 8.86, 33.85], [1.71, 11.06, 32.8], [4.59, 7.65, 32.92], [2.33, 13.8, 32.19], [3.95, 10.25, 32.31], [0.73, 10.68, 31.35], [0.83, 0.45, 31.37], [1.56, 9.08, 31.34], [0.49, 12.46, 31.28], [4.38, 7.77, 30.17], [0.15, 10.48, 29.8]], "relaxed_positions_A": [[2.3, 2.3, 7.29], [0.0, 13.8, 7.49], [2.31, 0.0, 9.72], [4.6, 2.3, 9.72], [0.0, 0.0, 9.73], [0.0, 0.0, 11.97], [2.3, 2.3, 12.12], [0.0, 0.0, 15.19], [2.3, 2.3, 15.34], [0.0, 2.3, 17.59], [2.3, 0.0, 17.59], [2.3, 2.3, 17.59], [2.3, 2.3, 19.85], [0.0, 0.0, 20.0], [2.3, 2.3, 23.06], [0.0, 0.0, 23.21], [2.29, 13.81, 25.45], [-0.01, 2.3, 25.44], [-0.01, 13.81, 25.43], [4.52, 4.5, 27.69], [2.3, 2.29, 27.7], [2.3, 6.9, 7.29], [0.0, 4.6, 7.49], [2.31, 4.61, 9.72], [4.6, 6.9, 9.72], [0.0, 4.6, 9.73], [0.0, 4.6, 11.97], [2.3, 6.9, 12.12], [0.0, 4.6, 15.19], [2.3, 6.9, 15.34], [0.0, 6.9, 17.59], [2.3, 4.6, 17.59], [2.3, 6.9, 17.59], [2.3, 6.9, 19.85], [0.0, 4.6, 20.0], [2.3, 6.9, 23.06], [0.0, 4.6, 23.21], [2.27, 4.56, 25.44], [4.59, 6.92, 25.49], [4.57, 4.66, 25.46], [4.47, 9.2, 27.91], [2.01, 6.77, 28.49], [2.3, 11.5, 7.29], [0.0, 9.2, 7.49], [2.31, 9.21, 9.72], [4.6, 11.5, 9.72], [0.0, 9.21, 9.73], [0.0, 9.2, 11.97], [2.3, 11.5, 12.12], [0.0, 9.2, 15.19], [2.3, 11.5, 15.34], [0.0, 11.5, 17.59], [2.3, 9.2, 17.59], [2.3, 11.5, 17.59], [2.3, 11.5, 19.85], [0.0, 9.2, 20.0], [2.3, 11.5, 23.06], [0.0, 9.2, 23.21], [2.26, 9.28, 25.55], [-0.01, 11.52, 25.55], [4.56, 9.18, 25.58], [-0.02, 0.09, 27.69], [2.32, 11.67, 27.88], [4.15, 2.36, 50.2], [2.26, 5.83, 50.21], [3.12, 6.1, 48.83], [3.27, 2.65, 48.83], [3.73, 4.4, 48.79], [2.66, 0.95, 48.79], [1.76, 3.12, 47.97], [4.63, 6.57, 47.97], [2.29, 5.8, 47.3], [4.1, 2.35, 47.3], [0.92, 2.86, 46.37], [0.87, 6.31, 46.37], [1.44, 1.12, 46.36], [0.34, 4.57, 46.36], [4.04, 6.79, 45.41], [2.34, 3.35, 45.41], [4.64, 2.58, 44.81], [1.75, 6.03, 44.81], [3.2, 6.5, 43.85], [3.2, 3.05, 43.85], [3.73, 4.78, 43.84], [2.66, 1.33, 43.85], [1.78, 3.5, 42.85], [4.62, 6.95, 42.86], [2.31, 6.19, 42.32], [4.09, 2.74, 42.32], [0.9, 3.19, 41.32], [0.9, 6.65, 41.32], [1.43, 1.47, 41.32], [0.36, 4.92, 41.32], [4.08, 7.1, 40.32], [2.32, 3.65, 40.33], [4.61, 2.88, 39.79], [1.79, 6.33, 39.79], [3.2, 6.79, 38.79], [3.2, 3.34, 38.8], [3.73, 5.06, 38.79], [2.66, 1.61, 38.8], [1.78, 3.79, 37.8], [4.62, 7.24, 37.81], [2.31, 6.48, 37.26], [4.09, 3.02, 37.27], [0.9, 3.48, 36.27], [0.9, 6.93, 36.27], [1.43, 1.75, 36.27], [0.36, 5.2, 36.27], [4.07, 0.49, 35.3], [2.31, 3.96, 35.29], [4.61, 3.2, 34.72], [1.81, 6.63, 34.73], [3.24, 7.12, 33.72], [3.17, 3.67, 33.76], [3.74, 5.37, 33.72], [2.65, 1.93, 33.79], [1.77, 4.11, 32.71], [4.66, 0.67, 32.78], [2.4, 6.85, 32.16], [4.01, 3.31, 32.23], [0.77, 3.81, 31.25], [0.96, 7.35, 31.18], [1.5, 2.15, 31.24], [0.53, 5.57, 31.24], [-0.07, 0.64, 29.95], [0.16, 3.7, 29.72], [4.15, 9.26, 50.2], [2.26, 12.73, 50.21], [3.12, 13.0, 48.83], [3.27, 9.55, 48.83], [3.73, 11.3, 48.79], [2.66, 7.85, 48.79], [1.76, 10.02, 47.97], [4.63, 13.47, 47.97], [2.29, 12.7, 47.3], [4.1, 9.25, 47.3], [0.92, 9.76, 46.37], [0.87, 13.21, 46.37], [1.44, 8.03, 46.36], [0.34, 11.48, 46.36], [4.04, 13.69, 45.41], [2.34, 10.25, 45.41], [4.64, 9.48, 44.81], [1.75, 12.94, 44.81], [3.2, 13.4, 43.85], [3.2, 9.95, 43.85], [3.73, 11.68, 43.84], [2.66, 8.23, 43.85], [1.78, 10.41, 42.85], [4.62, 0.05, 42.86], [2.31, 13.09, 42.32], [4.09, 9.64, 42.32], [0.9, 10.1, 41.32], [0.9, 13.55, 41.32], [1.43, 8.37, 41.32], [0.36, 11.82, 41.32], [4.08, 0.19, 40.32], [2.32, 10.55, 40.33], [4.61, 9.79, 39.79], [1.79, 13.23, 39.79], [3.2, 13.69, 38.79], [3.2, 10.24, 38.8], [3.73, 11.96, 38.79], [2.66, 8.51, 38.8], [1.78, 10.69, 37.8], [4.62, 0.34, 37.81], [2.31, 13.38, 37.26], [4.09, 9.92, 37.27], [0.9, 10.38, 36.27], [0.9, 0.03, 36.27], [1.43, 8.66, 36.27], [0.36, 12.1, 36.27], [4.08, 7.38, 35.3], [2.32, 10.88, 35.29], [4.61, 10.1, 34.74], [1.76, 13.54, 34.7], [3.21, 0.21, 33.75], [3.18, 10.55, 33.76], [3.73, 12.29, 33.73], [2.66, 8.83, 33.77], [1.8, 11.01, 32.73], [4.72, 7.57, 32.83], [2.42, 13.8, 32.14], [4.07, 10.25, 32.25], [0.83, 10.64, 31.23], [0.93, 0.42, 31.26], [1.65, 9.06, 31.22], [0.68, 12.44, 31.17], [4.2, 7.87, 30.34], [0.1, 10.43, 29.76]], "largest_force_eV_per_A": 0.11}, "notes_on_the_results": {"warnings": ["The joined cell has rearranged, moving an atom of F in AlF₃ by 2.4 Å, and another search could end elsewhere."]}, "run_times": ["structure search with the learned potential PET-MAD and D3 (191 atoms): 597 s on 16 vCPUs (Intel Xeon).", "r²SCAN+rVV10 potentials and edges of a bulk crystal in our DFT code, 2 runs (7 to 8 atoms): 6 to 9 s each on 16 vCPUs (AMD EPYC, Intel Xeon).", "HSE06 band edges of a bulk crystal in our DFT code, 2 runs (7 to 8 atoms): 10 s each on 16 vCPUs (AMD EPYC, Intel Xeon).", "r²SCAN+rVV10 relaxation of a slab in our DFT code, 7 runs (63 to 191 atoms): 69 to 1,327 s each on 16 vCPUs (Intel Xeon).", "r²SCAN+rVV10 single point of a slab in our DFT code, 7 runs (63 to 191 atoms): 62 to 314 s each on 16 vCPUs (Intel Xeon)."]}